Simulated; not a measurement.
{"formula": "CaAc2B10O19", "space_group": "C2", "property": "Bader charges", "method": {"name": "r²SCAN, with Bader's analysis of the density", "program": "our DFT code", "known_error": "In our tests on over 100 crystals, our DFT code's and VASP's mean charges of an element differed by 0.01 e in the median, and by about 0.3 e at most, in perchlorates, where our DFT code's match a calculation with all the electrons."}, "notes": ["Sites are numbered by element in the order of the structure's list, and are given only where an element's atoms differ by 0.05 e or more.", "A Bader charge is not an oxidation state: in a salt it's usually smaller, and in an alloy it also counts how the atoms share the space.", "Our own script averages the atoms' charges, and gives any maximum of the density on a bond between two like atoms of a non-metal or metalloid to those atoms.", "The values leave out spin–orbit coupling.", "The remaining notes are on the crystal's structure and ground state.", "The gap in r²SCAN is typically 20 to 30% too narrow, by our tests."], "values": {"mean_charges_e": {"Ca": 1.67, "Ac": 2.41, "B": 2.43, "O": -1.62}, "charges_of_unlike_sites_e": {"O1": -1.62, "O2": -1.62, "O3": -1.63, "O4": -1.62, "O5": -1.63, "O6": -1.64, "O7": -1.63, "O8": -1.62, "O9": -1.58, "O10": -1.62}, "mean_basin_volumes_Å3": {"Ca": 12.4, "Ac": 20.7, "B": 1.3, "O": 14.2}}, "structure": {"cell": {"a": 11.182, "b": 6.637, "c": 9.242, "beta": 91.17}, "sites": [["Ca", "2a", 0, -0.0056, 0], ["Ac", "4c", 0.1657, 0.8008, 0.6395], ["B", "4c", 0.036, 0.4783, 0.3352], ["B", "4c", 0.0619, 0.1112, 0.3723], ["B", "4c", 0.1178, 0.244, 0.7702], ["B", "4c", 0.1698, 0.7921, 0.2891], ["B", "4c", 0.2321, 0.7836, 0.0307], ["O", "2b", 0, 0.0394, 0.5], ["O", "4c", 0.0207, 0.0951, 0.7525], ["O", "4c", 0.0696, 0.6758, 0.3612], ["O", "4c", 0.0738, 0.4481, 0.7253], ["O", "4c", 0.105, 0.324, 0.3858], ["O", "4c", 0.1444, 0.8062, 0.1355], ["O", "4c", 0.1508, 0.2476, 0.9243], ["O", "4c", 0.1712, 0.9912, 0.3593], ["O", "4c", 0.196, 0.8056, 0.8932], ["O", "4c", 0.2192, 0.186, 0.6806]], "relaxed_in": "r²SCAN", "starting_structure": "a guess, made by putting other elements into another crystal's structure, and relaxing or resizing it with learned potentials"}, "ground_state": {"method": "r²SCAN", "program": "our DFT code", "energy_above_hull_meV_per_atom": 0, "magnetic_order": "none"}, "run_times": {"this_property": ["Our DFT code, r²SCAN single point with Bader charges (32 atoms, 120 k-points): 29 s on 16 vCPUs (Intel Xeon)."]}}